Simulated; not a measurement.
{"series": "Reactions with PH3 in the gas: protolysis, by its H–PH2, at a precursor's Cp", "what_changes": "the precursor, which may be a fragment of one or the product of its earlier exchanges, and may never have been made", "about": "These values are gathered from the members' own records, and the series may have further members that aren't given here. A pair of members is compared in the methods that have both. The methods disagree on it if two put it in opposite orders, each by more than any stated margin, and it's otherwise too close to tell if one is within that margin. Signs are counted likewise. A percentage is null where the mean size is within the margin. Agreement between methods doesn't show that they're right.", "quantities": [{"quantity": "the reaction's enthalpy at 298 K, in kJ/mol", "methods_and_checks": ["Single points in def2-TZVPD in PySCF, on ωB97X-D3(BJ) structures (or in a few cases ωB97X-V's) that the learned potential OrbMol-v2 proposed, with harmonic thermal terms. Each is one reaction of free molecules in the gas, which was listed by rule, and the pair may react faster in another way. Against measurements on small molecules, ωB97M-V missed three of our five marks. Its reaction enthalpies are off by 7 kJ/mol on average (8%) in 27 cases with no transition metal, which passed, and by 20 (24%) in 14 with one, which missed. Its 16 rates of abstraction are off threefold on average, which passed. Its 12 other rates are off twentyfold, and their changes between like cases by 106%, which missed. The worst are its only two of transition metals: Ti(NMe2)4 with NH3 is ten million times too slow, for no known reason, and Fe(CO)4 with H2, which changes spin, 20,000 times too fast. Its 20 activation energies are off by 7 kJ/mol (42%), which missed. In that order CCSD(T), which lacks that Ti case, is off by 6%, 16%, elevenfold, eightfold and 21%. Four more cases have no calculated rate. Nearly all the rates are of silanes and germanes, and none is of Mo, W, Ru, Rh or Ir, nor of an exchange between centres, a silylation, an addition to an oxo or a transfer of O."], "members": [{"member": "InCp + PH3 → In(PH2) + CpH (Cp is cyclopentadienyl, C5H5)", "ωB97M-V": 104.4, "PW6B95-D3(BJ)": 108.8, "PBE0-D3(BJ)": 97.7, "r²SCAN-D4": 108.1}, {"member": "MnCp2 + PH3 → Mn(PH2)Cp + CpH (Cp is cyclopentadienyl, C5H5) (MnCp2 as a sextet) (Mn(PH2)Cp as a sextet)", "note": "Its own record has doubts.", "ωB97M-V": 68.4, "PW6B95-D3(BJ)": 69.9, "PBE0-D3(BJ)": 56.2, "r²SCAN-D4": 60.3}, {"member": "Ni(CH2CHCH2)Cp + PH3 → Ni(CH2CHCH2)(PH2) + CpH (Cp is cyclopentadienyl, C5H5)", "note": "Its own record has doubts.", "ωB97M-V": 137.3, "PW6B95-D3(BJ)": 135.5, "PBE0-D3(BJ)": 125.4, "r²SCAN-D4": 136.5}, {"member": "NiCp2 + PH3 → Ni(PH2)Cp + CpH (Cp is cyclopentadienyl, C5H5) (NiCp2 as a triplet) (Ni(PH2)Cp as a triplet)", "ωB97M-V": 119.0, "PW6B95-D3(BJ)": 121.4, "PBE0-D3(BJ)": 108.5, "r²SCAN-D4": 117.7}, {"member": "Rh(C2H4)2Cp + PH3 → Rh(C2H4)2(PH2) + CpH (Cp is cyclopentadienyl, C5H5)", "ωB97M-V": 119.8, "PW6B95-D3(BJ)": 112.3, "PBE0-D3(BJ)": 105.5, "r²SCAN-D4": 103.8}, {"member": "Rh(CH2CHCHCH2)Cp + PH3 → Rh(CH2CHCHCH2)(PH2) + CpH (Cp is cyclopentadienyl, C5H5)", "ωB97M-V": 178.0, "PW6B95-D3(BJ)": 172.6, "PBE0-D3(BJ)": 164.9, "r²SCAN-D4": 163.1}, {"member": "Rh(cod)Cp + PH3 → Rh(PH2)(cod) + CpH (cod is 1,5-cyclooctadiene, C8H12) (Cp is cyclopentadienyl, C5H5)", "ωB97M-V": 156.4, "PW6B95-D3(BJ)": 146.5, "PBE0-D3(BJ)": 140.7, "r²SCAN-D4": 140.1}, {"member": "RhCp(CO)2 + PH3 → Rh(PH2)(CO)2 + CpH (Cp is cyclopentadienyl, C5H5)", "ωB97M-V": 143.8, "PW6B95-D3(BJ)": 139.3, "PBE0-D3(BJ)": 132.0, "r²SCAN-D4": 135.7}, {"member": "Ru(C2H5)Cp(CO)2 + PH3 → Ru(C2H5)(PH2)(CO)2 + CpH (Cp is cyclopentadienyl, C5H5)", "ωB97M-V": 172.0, "PW6B95-D3(BJ)": 162.0, "PBE0-D3(BJ)": 154.4, "r²SCAN-D4": 155.2}, {"member": "RuCp2 + PH3 → Ru(PH2)Cp + CpH (Cp is cyclopentadienyl, C5H5)", "note": "Its own record has doubts.", "ωB97M-V": 254.1, "PW6B95-D3(BJ)": 252.1, "PBE0-D3(BJ)": 244.2, "r²SCAN-D4": 231.6}, {"member": "TaCp(CO)4 + PH3 → Ta(PH2)(CO)4 + CpH (Cp is cyclopentadienyl, C5H5)", "ωB97M-V": 229.5, "PW6B95-D3(BJ)": 233.0, "PBE0-D3(BJ)": 224.9, "r²SCAN-D4": 222.5}, {"member": "TaH3Cp2 + PH3 → TaH3(PH2)Cp + CpH (Cp is cyclopentadienyl, C5H5)", "ωB97M-V": 211.0, "PW6B95-D3(BJ)": 215.1, "PBE0-D3(BJ)": 206.0, "r²SCAN-D4": 201.1}, {"member": "WH2Cp2 + PH3 → WH2(PH2)Cp + CpH (Cp is cyclopentadienyl, C5H5)", "ωB97M-V": 236.9, "PW6B95-D3(BJ)": 241.6, "PBE0-D3(BJ)": 237.2, "r²SCAN-D4": 231.6}], "agreement": {"margin": 4.0, "all methods": {"on_each_member's_sign": {"agree": 13, "disagree": 0}, "on_each_pair's_order": {"agree": 73, "disagree": 1, "too_close_to_tell": 4}}, "PW6B95-D3(BJ) against ωB97M-V": {"on_each_member's_sign": {"agree": 13, "disagree": 0}, "on_each_pair's_order": {"agree": 75, "disagree": 0, "too_close_to_tell": 3}, "mean_difference": -1.58, "mean_absolute_difference_as_percent_of_the_mean_size": 2.9, "mean_absolute_difference_in_changes_between_members_as_percent_of_their_mean_size": 9.6}, "PBE0-D3(BJ) against ωB97M-V": {"on_each_member's_sign": {"agree": 13, "disagree": 0}, "on_each_pair's_order": {"agree": 77, "disagree": 0, "too_close_to_tell": 1}, "mean_difference": -10.2, "mean_absolute_difference_as_percent_of_the_mean_size": 6.3, "mean_absolute_difference_in_changes_between_members_as_percent_of_their_mean_size": 8.7}, "r²SCAN-D4 against ωB97M-V": {"on_each_member's_sign": {"agree": 13, "disagree": 0}, "on_each_pair's_order": {"agree": 73, "disagree": 1, "too_close_to_tell": 4}, "mean_difference": -9.48, "mean_absolute_difference_as_percent_of_the_mean_size": 6.1, "mean_absolute_difference_in_changes_between_members_as_percent_of_their_mean_size": 13.3}}}, {"quantity": "the enthalpy of the fastest path's highest saddle over the free reactants at 298 K, in kJ/mol", "methods_and_checks": ["Single points in def2-TZVPD in PySCF, on ωB97X-D3(BJ) structures (or in a few cases ωB97X-V's) that the learned potential OrbMol-v2 proposed, with harmonic thermal terms. Each is one reaction of free molecules in the gas, which was listed by rule, and the pair may react faster in another way. Against measurements on small molecules, ωB97M-V missed three of our five marks. Its reaction enthalpies are off by 7 kJ/mol on average (8%) in 27 cases with no transition metal, which passed, and by 20 (24%) in 14 with one, which missed. Its 16 rates of abstraction are off threefold on average, which passed. Its 12 other rates are off twentyfold, and their changes between like cases by 106%, which missed. The worst are its only two of transition metals: Ti(NMe2)4 with NH3 is ten million times too slow, for no known reason, and Fe(CO)4 with H2, which changes spin, 20,000 times too fast. Its 20 activation energies are off by 7 kJ/mol (42%), which missed. In that order CCSD(T), which lacks that Ti case, is off by 6%, 16%, elevenfold, eightfold and 21%. Four more cases have no calculated rate. Nearly all the rates are of silanes and germanes, and none is of Mo, W, Ru, Rh or Ir, nor of an exchange between centres, a silylation, an addition to an oxo or a transfer of O."], "members": [{"member": "InCp + PH3 → In(PH2) + CpH (Cp is cyclopentadienyl, C5H5)", "ωB97M-V": 142.2, "PW6B95-D3(BJ)": 128.6, "PBE0-D3(BJ)": 102.8, "r²SCAN-D4": 106.8}, {"member": "MnCp2 + PH3 → Mn(PH2)Cp + CpH (Cp is cyclopentadienyl, C5H5) (MnCp2 as a sextet) (Mn(PH2)Cp as a sextet)", "note": "Its own record has doubts.", "ωB97M-V": 102.2, "PW6B95-D3(BJ)": 94.6, "PBE0-D3(BJ)": 68.4, "r²SCAN-D4": 66.0}, {"member": "Ni(CH2CHCH2)Cp + PH3 → Ni(CH2CHCH2)(PH2) + CpH (Cp is cyclopentadienyl, C5H5)", "note": "Its own record has doubts.", "ωB97M-V": 102.8, "PW6B95-D3(BJ)": 95.7, "PBE0-D3(BJ)": 67.9, "r²SCAN-D4": 68.4}, {"member": "NiCp2 + PH3 → Ni(PH2)Cp + CpH (Cp is cyclopentadienyl, C5H5) (NiCp2 as a triplet) (Ni(PH2)Cp as a triplet)", "ωB97M-V": 137.2, "PW6B95-D3(BJ)": 131.8, "PBE0-D3(BJ)": 104.2, "r²SCAN-D4": 100.4}, {"member": "Rh(C2H4)2Cp + PH3 → Rh(C2H4)2(PH2) + CpH (Cp is cyclopentadienyl, C5H5)", "ωB97M-V": 144.6, "PW6B95-D3(BJ)": 131.3, "PBE0-D3(BJ)": 113.8, "r²SCAN-D4": 108.3}, {"member": "Rh(CH2CHCHCH2)Cp + PH3 → Rh(CH2CHCHCH2)(PH2) + CpH (Cp is cyclopentadienyl, C5H5)", "ωB97M-V": 134.3, "PW6B95-D3(BJ)": 125.2, "PBE0-D3(BJ)": 99.0, "r²SCAN-D4": 89.7}, {"member": "Rh(cod)Cp + PH3 → Rh(PH2)(cod) + CpH (cod is 1,5-cyclooctadiene, C8H12) (Cp is cyclopentadienyl, C5H5)", "ωB97M-V": 125.6, "PW6B95-D3(BJ)": 111.8, "PBE0-D3(BJ)": 90.0, "r²SCAN-D4": 82.7}, {"member": "RhCp(CO)2 + PH3 → Rh(PH2)(CO)2 + CpH (Cp is cyclopentadienyl, C5H5)", "ωB97M-V": 104.2, "PW6B95-D3(BJ)": 96.2, "PBE0-D3(BJ)": 70.2, "r²SCAN-D4": 69.4}, {"member": "Ru(C2H5)Cp(CO)2 + PH3 → Ru(C2H5)(PH2)(CO)2 + CpH (Cp is cyclopentadienyl, C5H5)", "ωB97M-V": 158.0, "PW6B95-D3(BJ)": 138.0, "PBE0-D3(BJ)": 113.2, "r²SCAN-D4": 109.4}, {"member": "TaCp(CO)4 + PH3 → Ta(PH2)(CO)4 + CpH (Cp is cyclopentadienyl, C5H5)", "ωB97M-V": 220.0, "PW6B95-D3(BJ)": 202.8, "PBE0-D3(BJ)": 177.1, "r²SCAN-D4": 171.4}, {"member": "TaH3Cp2 + PH3 → TaH3(PH2)Cp + CpH (Cp is cyclopentadienyl, C5H5)", "ωB97M-V": 240.3, "PW6B95-D3(BJ)": 229.1, "PBE0-D3(BJ)": 206.4, "r²SCAN-D4": 202.5}, {"member": "WH2Cp2 + PH3 → WH2(PH2)Cp + CpH (Cp is cyclopentadienyl, C5H5)", "ωB97M-V": 188.9, "PW6B95-D3(BJ)": 187.0, "PBE0-D3(BJ)": 170.3, "r²SCAN-D4": 166.9}], "agreement": {"margin": 4.0, "all methods": {"on_each_member's_sign": {"agree": 12, "disagree": 0}, "on_each_pair's_order": {"agree": 56, "disagree": 0, "too_close_to_tell": 10}}, "PW6B95-D3(BJ) against ωB97M-V": {"on_each_member's_sign": {"agree": 12, "disagree": 0}, "on_each_pair's_order": {"agree": 58, "disagree": 0, "too_close_to_tell": 8}, "mean_difference": -10.7, "mean_absolute_difference_as_percent_of_the_mean_size": 7.1, "mean_absolute_difference_in_changes_between_members_as_percent_of_their_mean_size": 11.9}, "PBE0-D3(BJ) against ωB97M-V": {"on_each_member's_sign": {"agree": 12, "disagree": 0}, "on_each_pair's_order": {"agree": 58, "disagree": 0, "too_close_to_tell": 8}, "mean_difference": -34.8, "mean_absolute_difference_as_percent_of_the_mean_size": 23.2, "mean_absolute_difference_in_changes_between_members_as_percent_of_their_mean_size": 13.6}, "r²SCAN-D4 against ωB97M-V": {"on_each_member's_sign": {"agree": 12, "disagree": 0}, "on_each_pair's_order": {"agree": 59, "disagree": 0, "too_close_to_tell": 7}, "mean_difference": -38.2, "mean_absolute_difference_as_percent_of_the_mean_size": 25.5, "mean_absolute_difference_in_changes_between_members_as_percent_of_their_mean_size": 15.8}}}]}